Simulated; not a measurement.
{"series": "Diffusion of Co along the Σ9 (114)[1-10] symmetric tilt boundary of metals", "what_changes": "the host", "about": "These values are gathered from the members' own records, and the series may have further members that aren't given here. A pair of members is compared in the methods that have both. The methods disagree on it if two put it in opposite orders, each by more than any stated margin, and it's otherwise too close to tell if one is within that margin. Signs are counted likewise. A percentage is null where the mean size is within the margin. Agreement between methods doesn't show that they're right.", "quantities": [{"quantity": "activation energy in the easiest direction, in eV", "methods_and_checks": ["r²SCAN forms and saddles in the DFT code, from a learned potential's search, with the other methods as single points on those structures, scaled to their own lattices. They're at 0 K, with one defect in a small periodic cell. Each activation energy counts from the lowest state in its own cell, so a boundary that binds the mover can have a higher one than the crystal and still carry more. H, B, C, N and O were made to travel only as interstitials. This sort missed its lab check, of activation energies in metals. Differences between guests in one metal were off by 0.41 eV, or 148% of their measured size. Differences between metals' self-diffusion were off by 0.50 eV, or 54% of their measured size. Most guests' measurements are of the triple product, which includes segregation, and were compared with the route's top over the guest in the perfect crystal. The median of three of our higher-energy boundaries stood for a polycrystal. Each was taken in its easiest direction, though a real polycrystal needs the harder ones too."], "members": [{"member": "Cu (fcc)", "r²SCAN": 1.49, "PBEsol": 1.64, "RPBE": 1.3}, {"member": "Rh (fcc)", "r²SCAN": 2.39, "PBEsol": 2.58, "RPBE": 2.18}, {"member": "W (bcc)", "r²SCAN": 1.94, "PBEsol": 1.79, "RPBE": 1.72}, {"member": "Ir (fcc)", "r²SCAN": 2.51, "PBEsol": 2.75, "RPBE": 2.34}], "agreement": {"margin": 0.05, "PBEsol against r²SCAN": {"on_each_member's_sign": {"agree": 4, "disagree": 0}, "on_each_pair's_order": {"agree": 6, "disagree": 0}, "mean_difference": 0.108, "mean_absolute_difference_as_percent_of_the_mean_size": 8.8, "mean_absolute_difference_in_changes_between_members_as_percent_of_their_mean_size": 34.5}, "RPBE against r²SCAN": {"on_each_member's_sign": {"agree": 4, "disagree": 0}, "on_each_pair's_order": {"agree": 6, "disagree": 0}, "mean_difference": -0.197, "mean_absolute_difference_as_percent_of_the_mean_size": 9.5, "mean_absolute_difference_in_changes_between_members_as_percent_of_their_mean_size": 4.8}}}, {"quantity": "segregation energy of the lowest state, in eV (negative where it's bound)", "methods_and_checks": ["r²SCAN forms and saddles in the DFT code, from a learned potential's search, with the other methods as single points on those structures, scaled to their own lattices. They're at 0 K, with one defect in a small periodic cell. Each activation energy counts from the lowest state in its own cell, so a boundary that binds the mover can have a higher one than the crystal and still carry more. H, B, C, N and O were made to travel only as interstitials. This sort missed its lab check, of activation energies in metals. Differences between guests in one metal were off by 0.41 eV, or 148% of their measured size. Differences between metals' self-diffusion were off by 0.50 eV, or 54% of their measured size. Most guests' measurements are of the triple product, which includes segregation, and were compared with the route's top over the guest in the perfect crystal. The median of three of our higher-energy boundaries stood for a polycrystal. Each was taken in its easiest direction, though a real polycrystal needs the harder ones too."], "members": [{"member": "Cu (fcc)", "r²SCAN": 0.0, "PBEsol": -0.02, "RPBE": -0.02}, {"member": "Rh (fcc)", "r²SCAN": -0.18, "PBEsol": -0.19, "RPBE": -0.15}, {"member": "W (bcc)", "r²SCAN": -1.3, "PBEsol": -1.68, "RPBE": -1.4}, {"member": "Ir (fcc)", "r²SCAN": -0.22, "PBEsol": -0.35, "RPBE": -0.26}], "agreement": {"margin": 0.05, "PBEsol against r²SCAN": {"on_each_member's_sign": {"agree": 3, "disagree": 0, "too_close_to_tell": 1}, "on_each_pair's_order": {"agree": 5, "disagree": 0, "too_close_to_tell": 1}, "mean_difference": -0.135, "mean_absolute_difference_as_percent_of_the_mean_size": 31.8, "mean_absolute_difference_in_changes_between_members_as_percent_of_their_mean_size": 31.0}, "RPBE against r²SCAN": {"on_each_member's_sign": {"agree": 3, "disagree": 0, "too_close_to_tell": 1}, "on_each_pair's_order": {"agree": 5, "disagree": 0, "too_close_to_tell": 1}, "mean_difference": -0.0325, "mean_absolute_difference_as_percent_of_the_mean_size": 11.2, "mean_absolute_difference_in_changes_between_members_as_percent_of_their_mean_size": 10.4}}}, {"quantity": "activation energy in the easiest direction less the perfect crystal's, in eV", "methods_and_checks": ["r²SCAN forms and saddles in the DFT code, from a learned potential's search, with the other methods as single points on those structures, scaled to their own lattices. They're at 0 K, with one defect in a small periodic cell. Each activation energy counts from the lowest state in its own cell, so a boundary that binds the mover can have a higher one than the crystal and still carry more. H, B, C, N and O were made to travel only as interstitials. This sort missed its lab check, of activation energies in metals. Differences between guests in one metal were off by 0.41 eV, or 148% of their measured size. Differences between metals' self-diffusion were off by 0.50 eV, or 54% of their measured size. Most guests' measurements are of the triple product, which includes segregation, and were compared with the route's top over the guest in the perfect crystal. The median of three of our higher-energy boundaries stood for a polycrystal. Each was taken in its easiest direction, though a real polycrystal needs the harder ones too."], "members": [{"member": "Cu (fcc)", "r²SCAN": -0.49, "PBEsol": -0.73, "RPBE": -0.54}, {"member": "Rh (fcc)", "r²SCAN": -1.05, "PBEsol": -1.21, "RPBE": -1.03}, {"member": "W (bcc)", "r²SCAN": -3.34, "PBEsol": -3.01, "RPBE": -2.89}, {"member": "Ir (fcc)", "r²SCAN": -1.56, "PBEsol": -1.61, "RPBE": -1.47}], "agreement": {"margin": 0.05, "PBEsol against r²SCAN": {"on_each_member's_sign": {"agree": 4, "disagree": 0}, "on_each_pair's_order": {"agree": 6, "disagree": 0}, "mean_difference": -0.03, "mean_absolute_difference_as_percent_of_the_mean_size": 12.1, "mean_absolute_difference_in_changes_between_members_as_percent_of_their_mean_size": 20.1}, "RPBE against r²SCAN": {"on_each_member's_sign": {"agree": 4, "disagree": 0}, "on_each_pair's_order": {"agree": 6, "disagree": 0}, "mean_difference": 0.127, "mean_absolute_difference_as_percent_of_the_mean_size": 9.5, "mean_absolute_difference_in_changes_between_members_as_percent_of_their_mean_size": 17.3}}}, {"quantity": "activation energy of that mover's dilute flux in the easiest direction less the perfect crystal's, in eV (with the segregation energy counted)", "methods_and_checks": ["r²SCAN forms and saddles in the DFT code, from a learned potential's search, with the other methods as single points on those structures, scaled to their own lattices. They're at 0 K, with one defect in a small periodic cell. Each activation energy counts from the lowest state in its own cell, so a boundary that binds the mover can have a higher one than the crystal and still carry more. H, B, C, N and O were made to travel only as interstitials. This sort missed its lab check, of activation energies in metals. Differences between guests in one metal were off by 0.41 eV, or 148% of their measured size. Differences between metals' self-diffusion were off by 0.50 eV, or 54% of their measured size. Most guests' measurements are of the triple product, which includes segregation, and were compared with the route's top over the guest in the perfect crystal. The median of three of our higher-energy boundaries stood for a polycrystal. Each was taken in its easiest direction, though a real polycrystal needs the harder ones too."], "members": [{"member": "Cu (fcc)", "r²SCAN": -0.5, "PBEsol": -0.75, "RPBE": -0.56}, {"member": "Rh (fcc)", "r²SCAN": -1.23, "PBEsol": -1.4, "RPBE": -1.18}, {"member": "W (bcc)", "r²SCAN": -4.64, "PBEsol": -4.69, "RPBE": -4.29}, {"member": "Ir (fcc)", "r²SCAN": -1.78, "PBEsol": -1.96, "RPBE": -1.72}], "agreement": {"margin": 0.05, "PBEsol against r²SCAN": {"on_each_member's_sign": {"agree": 4, "disagree": 0}, "on_each_pair's_order": {"agree": 6, "disagree": 0}, "mean_difference": -0.163, "mean_absolute_difference_as_percent_of_the_mean_size": 8.0, "mean_absolute_difference_in_changes_between_members_as_percent_of_their_mean_size": 4.7}, "RPBE against r²SCAN": {"on_each_member's_sign": {"agree": 4, "disagree": 0}, "on_each_pair's_order": {"agree": 6, "disagree": 0}, "mean_difference": 0.1, "mean_absolute_difference_as_percent_of_the_mean_size": 6.4, "mean_absolute_difference_in_changes_between_members_as_percent_of_their_mean_size": 9.6}}}]}